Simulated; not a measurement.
{"material": "I-42d CuGaTe₂(110) on Aea2 Si₂CN₄(100)", "family": "junctions of semiconductors and insulators", "design": {"substrate": "Si2CN4", "film": "CuGaTe2", "fit": 1}, "method": "One abrupt interface between two stoichiometric slabs in vacuum, at 0 K, with the film strained to the substrate. Indices are on the axes of each space group's standard setting. Each crystal was relaxed beforehand in r²SCAN+rVV10 in VASP. The learned potential PET-MAD ranked its faces and endings, and with D3 chose the arrangement, and but for magnetic metals and some other magnets set the film's thinning and inner displacements and each slab's far face, which DFT holds as they are. r²SCAN+rVV10 in our DFT code (PAW, 480 eV, dipole correction) relaxed up to 6 Å on each side of the interface, and the same atoms of each slab alone, for up to three pairs of endings. The values are those of the pair with the highest work of separation less the cost of its two cuts, which is the potential's less what the bare slabs gain in DFT. Band edges are those of the unstrained bulk crystals in HSE06, plus any spin–orbit shift from r²SCAN in VASP, lined up by the atoms' potentials in each slab's middle, and followed to the interface along any field there.", "check_against_measurements": {"summary": "The valence offsets were compared with published measurements on 103 pairs, whatever face was measured, and the conduction offsets on 40, many of them derived from measured gaps. They were 0.91 and 0.93 eV off (root mean square). Half of the valence offsets were within 0.38 eV, but 19 missed by over 1 eV, and the worst by 3.9 eV. Sorted afterwards, those with a face that is said to be made neutral by a partly filled plane, or with a warning of a field, did no better than predicting no change, and those with a gap of over 6 eV were about 1.2 eV off. The work and the dipole are unchecked. About a fifth of the library was added after this comparison: most of its magnets, ordered alloys and semimetals, every crystal of over 24 atoms, and those with Pr, Nd or a noble gas.", "properties": {"valence offset": {"bar": "missed, with a mean error in a change of 0.92 eV, against a bar of 0.35 and 1.76 for predicting no change", "least_change_taken_as_resolved": "0.95 eV"}, "conduction offset": {"bar": "missed, with a mean error in a change of 0.70 eV, against a bar of 0.35 and 1.42 for predicting no change", "least_change_taken_as_resolved": "0.95 eV"}}}, "known_limit": "Our DFT code often warns that a k-mesh, which is shifted off Γ, lacks the crystal's symmetry. For 107 bulk crystals with that warning, the HSE06 gaps were within 0.1 eV of VASP's. Its effect on the slabs is untested.", "warnings": ["Nothing tests how far the two crystals would react in time, or whether this interface could be grown. Other faces, endings or oxygen contents can give very different values."], "substrate": {"formula": "Si2CN4", "space_group": "Aea2", "lattice_lengths_A": [5.447, 13.937, 4.835], "face": "(100)", "cells_in_the_ending": 1, "outer_planes_before_relaxing": "SiN, CN₂ at 0.7 Å, SiN at 1.3 Å, SiN at 2.8 Å", "on_the_relaxed_bare_face": "each element's outermost atom lies at a depth of 0.0 Å for N, 0.4 Å for C and 0.5 Å for Si", "hse06_gap_eV": 5.77, "r2scan_rvv10_gap_without_spin_orbit_coupling_eV": 4.9, "spin_orbit_coupling_included": false, "bare_ionisation_energy_eV": 7.69, "bare_electron_affinity_eV": 1.92}, "film": {"formula": "CuGaTe2", "space_group": "I-42d", "lattice_lengths_A": [6.003, 6.003, 11.971], "face": "(110)", "cells_in_the_ending": 1, "outer_planes_before_relaxing": "CuGaTe₂, CuGaTe₂ at 2.2 Å", "on_the_relaxed_bare_face": "each element's outermost atom lies at a depth of 0.0 Å for Te, 0.9 Å for Cu and 0.9 Å for Ga", "note": "The lattice lengths are the unstrained crystal's, and the bare levels the strained film's.", "hse06_gap_eV": 1.2, "r2scan_rvv10_gap_without_spin_orbit_coupling_eV": 0.78, "spin_orbit_coupling_included": true, "bare_ionisation_energy_eV": 4.98, "bare_electron_affinity_eV": 3.78}, "fit": "2 cells of CuGaTe₂(110) on 3 of Si₂CN₄(100), with [1-11] along [011], in 101.1 Å² and 235 atoms; the film is strained by +0.6% and −1.2% in the plane and +0.3% along its normal", "values": {"valence_offset_eV": 2.01, "conduction_offset_eV": -2.56, "work_of_separation_J_per_m2": 0.81, "shortest_distance_across_A": 1.91, "interface_dipole_eV": -0.71, "alignment": "straddling (type I), with the lower conduction edge in CuGaTe₂ and the higher valence edge in CuGaTe₂"}, "standard_errors": {}, "definitions": {"valence_offset_eV": "The film's valence edge less the substrate's.", "conduction_offset_eV": "The film's conduction edge less the substrate's.", "work_of_separation_J_per_m2": "The energy to part the interface into two relaxed slabs, with the film still strained.", "shortest_distance_across_A": "The shortest distance between an atom of the substrate and one of the film.", "interface_dipole_eV": "How far joining raises the film's levels against the substrate's, from where a common vacuum level puts them."}, "search": ["the learned potential PET-MAD, with D3's dispersion, relaxed 32 placings, and has a work of separation of 0.85 J/m² for this one", "Si₂CN₄ ends, before relaxing and in one cell of its face, in SiN, CN₂ at 0.7 Å, SiN at 1.3 Å, SiN at 2.8 Å", "CuGaTe₂ ends, before relaxing and in one cell of its face, in CuGaTe₂, CuGaTe₂ at 2.2 Å"], "other_endings": [], "bonding": "shortest distance across 1.91 Å (Ga–N, the film's atom first); contacts within 1.17 times their covalent radii and 0.7 Å of both atoms' shortest: Ga–N 2.0 per nm² at 1.91–2.00 Å, Te–N 1.0 per nm² at 2.06 Å, Ga–Si 1.0 per nm² at 2.36 Å, Te–Si 2.0 per nm² at 2.52–2.68 Å", "structure": {"cell_A": [[-2.418, 6.968, 0.0], [-12.088, -6.968, 0.0], [0.0, 0.0, 56.0]], "symbols": "N Si N C N Si N N Si N C N Si N N Si N C N Si N N Si N C N Si N N Si N C N Si N N Si N C N Si N N Si N C N Si N N Si N C N Si N N Si N C N Si N N Si N C N Si N N Si N C N Si N N Si N C N Si N N Si N C N Si N N Si N C N Si N N Si N C N Si N N Si N C N Si N N Si N C N Si N N Si N C N Si N N Si N C N Si N N Si N C N Si N N Si N C N Si N Te Cu Ga Te Te Cu Ga Te Te Cu Ga Te Te Cu Ga Te Te Cu Ga Te Te Cu Ga Te Te Cu Ga Te Te Cu Ga Te Te Cu Ga Te Te Cu Ga Te Te Cu Ga Te Te Cu Ga Te Te Cu Ga Te Te Cu Ga Te Te Cu Ga Te Te Cu Ga Te Te Cu Ga Te Te Cu Ga Te Te Cu Ga Te Te Cu Ga Te Te Cu Ga Te Te Cu Ga Te", "substrate_atoms": 147, "positions_from_the_learned_potential_A": [[-5.57, 2.68, 7.45], [-7.06, 2.33, 7.94], [-7.78, 0.84, 7.87], [-7.54, -0.37, 7.91], [-4.99, 5.42, 7.94], [-4.86, 3.79, 8.47], [-8.01, 3.5, 8.74], [-5.57, 3.74, 10.08], [-7.25, 4.1, 10.2], [-5.11, -1.2, 10.38], [-5.05, -0.04, 10.68], [-5.06, 1.13, 10.97], [-4.83, 2.79, 11.31], [-8.0, 3.19, 11.47], [-5.57, 3.17, 12.82], [-7.25, 2.82, 12.97], [-7.53, 1.2, 13.36], [-7.5, -0.0, 13.5], [-2.69, -1.2, 13.64], [-4.83, 4.15, 14.02], [-5.57, -3.17, 14.18], [-5.57, 3.8, 15.54], [-7.25, 4.15, 15.7], [-5.11, -1.2, 16.08], [-5.08, -0.0, 16.22], [-5.11, 1.2, 16.36], [-4.83, 2.82, 16.75], [-7.99, 3.17, 16.9], [-5.57, 3.17, 18.27], [-7.25, 2.82, 18.42], [-7.53, 1.2, 18.8], [-7.5, -0.0, 18.95], [-2.69, -1.2, 19.09], [-4.83, 4.15, 19.47], [-5.57, -3.17, 19.63], [-5.56, 3.8, 21.01], [-7.24, 4.13, 21.15], [-5.09, -1.24, 21.6], [-5.1, -0.04, 21.62], [-5.19, 1.16, 21.65], [-4.86, 2.73, 22.17], [-7.99, 3.13, 22.35], [-5.58, 2.98, 23.76], [-7.27, 2.63, 23.84], [-7.49, 0.93, 23.87], [-7.41, -0.26, 24.0], [-4.34, 5.37, 24.3], [-4.5, 3.79, 24.88], [-8.17, 3.39, 25.12], [-12.82, -4.29, 7.45], [-2.22, 2.33, 7.94], [-2.95, 0.84, 7.87], [-2.7, -0.37, 7.91], [-12.24, -1.54, 7.94], [-12.11, -3.18, 8.47], [-3.17, 3.5, 8.74], [-12.83, -3.23, 10.08], [-2.42, 4.1, 10.2], [-2.69, 5.76, 10.38], [-0.22, -0.04, 10.68], [-12.32, -5.84, 10.97], [-12.08, -4.18, 11.31], [-3.16, 3.19, 11.47], [-12.82, -3.8, 12.82], [-2.41, 2.82, 12.97], [-2.69, 1.2, 13.36], [-2.66, 0.0, 13.5], [-12.36, -1.2, 13.64], [-12.08, -2.82, 14.02], [-3.15, 3.8, 14.18], [-12.82, -3.17, 15.54], [-2.41, 4.15, 15.7], [-2.69, 5.77, 16.08], [-0.24, -0.0, 16.22], [-12.36, -5.77, 16.36], [-12.08, -4.15, 16.75], [-3.15, 3.17, 16.9], [-12.82, -3.8, 18.27], [-2.41, 2.82, 18.42], [-2.69, 1.2, 18.8], [-2.66, 0.0, 18.95], [-12.36, -1.2, 19.09], [-12.08, -2.82, 19.47], [-3.15, 3.8, 19.63], [-12.83, -3.22, 20.98], [-2.42, 4.06, 21.16], [-2.68, 5.66, 21.65], [-0.22, -0.12, 21.53], [-12.33, -5.89, 21.4], [-12.06, -4.34, 22.03], [-3.17, 3.01, 22.33], [-12.78, -4.18, 23.59], [-2.35, 2.35, 23.71], [-2.54, 0.65, 23.66], [-2.25, -0.47, 24.01], [-11.97, -1.56, 24.46], [-12.03, -3.22, 24.83], [-3.02, 2.99, 25.16], [-7.99, -4.29, 7.45], [-9.48, -4.64, 7.94], [-12.62, 0.84, 7.87], [-12.38, -0.37, 7.91], [-7.4, -1.54, 7.94], [-7.27, -3.18, 8.47], [-10.42, -3.47, 8.74], [-7.99, -3.23, 10.08], [-9.67, -2.87, 10.2], [-9.94, -1.2, 10.38], [-9.89, -0.04, 10.68], [-9.9, 1.13, 10.97], [-9.67, 2.79, 11.31], [-10.42, -3.78, 11.47], [-7.99, -3.8, 12.82], [-9.66, -4.15, 12.97], [-12.36, 1.2, 13.36], [-12.33, -0.0, 13.5], [-7.53, -1.2, 13.64], [-7.25, -2.82, 14.02], [-10.41, -3.17, 14.18], [-7.99, -3.17, 15.54], [-9.66, -2.82, 15.7], [-9.94, -1.2, 16.08], [-9.91, 0.0, 16.22], [-9.94, 1.2, 16.36], [-7.25, -4.15, 16.75], [-10.41, -3.8, 16.9], [-7.99, -3.8, 18.27], [-9.66, -4.15, 18.42], [-12.36, 1.2, 18.8], [-12.33, -0.0, 18.95], [-7.53, -1.2, 19.09], [-7.25, -2.82, 19.47], [-10.41, -3.17, 19.63], [-7.98, -3.21, 20.98], [-9.66, -2.9, 21.15], [-9.95, -1.31, 21.67], [-9.85, -0.11, 21.59], [-9.81, 1.09, 21.51], [-9.63, 2.67, 22.07], [-10.4, -4.0, 22.24], [-8.02, -4.13, 23.6], [-9.67, -4.58, 23.68], [-12.29, 0.71, 23.74], [-12.13, -0.42, 24.12], [-7.37, -1.46, 24.11], [-7.3, -3.03, 24.7], [-10.43, -3.84, 25.03], [-7.7, 0.4, 48.26], [-7.39, 2.83, 47.57], [-9.92, -0.81, 47.62], [-5.33, 3.83, 48.55], [-6.7, -3.08, 46.1], [-4.38, 3.19, 46.24], [-6.58, -0.44, 46.05], [-4.16, 0.57, 46.0], [-5.41, 3.97, 44.01], [-10.26, -0.43, 43.94], [-7.87, 3.05, 43.94], [-7.85, 0.41, 43.89], [-4.24, 0.42, 41.86], [-6.65, -0.43, 41.81], [-9.06, -3.91, 41.81], [-6.6, -2.99, 41.76], [-7.81, 0.49, 39.73], [-7.86, 3.05, 39.68], [-10.27, -0.42, 39.68], [-5.45, 3.9, 39.63], [-6.66, -3.07, 37.6], [-9.06, -3.92, 37.55], [-6.64, -0.42, 37.55], [-4.18, 0.49, 37.5], [-5.39, 3.98, 35.47], [-10.27, -0.43, 35.42], [-7.85, 3.06, 35.42], [-7.87, 0.42, 35.37], [-4.24, 0.42, 33.34], [-6.65, -0.43, 33.29], [-9.06, -3.91, 33.29], [-6.6, -2.99, 33.24], [-7.86, 0.51, 31.3], [-7.87, 3.05, 31.16], [-10.3, -0.45, 31.13], [-5.49, 3.96, 31.19], [-6.62, -3.01, 29.07], [-4.18, 3.16, 29.18], [-6.6, -0.37, 29.2], [-4.19, 0.62, 29.15], [-5.43, 4.14, 27.2], [-9.81, -0.77, 27.29], [-7.74, 3.07, 26.94], [-7.63, 0.47, 27.03], [-0.45, 0.4, 48.26], [-12.23, -4.14, 47.57], [-2.67, -0.81, 47.62], [-10.16, -3.14, 48.55], [-1.87, 3.89, 46.1], [-9.21, -3.78, 46.24], [-13.83, -0.44, 46.05], [-11.42, 0.57, 46.0], [-10.24, -3.0, 44.01], [-3.0, -0.43, 43.94], [-12.71, -3.92, 43.94], [-0.59, 0.41, 43.89], [-11.5, 0.42, 41.86], [-13.9, -0.43, 41.81], [-4.23, 3.06, 41.81], [-1.77, 3.98, 41.76], [-0.56, 0.49, 39.73], [-12.69, -3.92, 39.68], [-3.02, -0.42, 39.68], [-10.29, -3.07, 39.63], [-1.83, 3.9, 37.6], [-4.23, 3.05, 37.55], [-13.9, -0.42, 37.55], [-11.44, 0.49, 37.5], [-10.23, -2.99, 35.47], [-3.02, -0.43, 35.42], [-12.69, -3.91, 35.42], [-0.62, 0.42, 35.37], [-11.5, 0.42, 33.34], [-13.9, -0.43, 33.29], [-4.23, 3.06, 33.29], [-1.77, 3.98, 33.24], [-0.51, 0.53, 31.2], [-12.7, -3.88, 31.09], [-2.95, -0.37, 31.22], [-10.26, -3.11, 31.03], [-1.82, 3.99, 28.97], [-8.94, -4.06, 28.99], [-14.0, -0.34, 28.91], [-11.42, 0.36, 28.88], [-9.22, -3.1, 26.52], [-2.63, -0.36, 27.49], [-1.55, 3.19, 26.47], [-0.49, 0.62, 26.73]], "relaxed_positions_A": [[-5.57, 2.68, 7.45], [-7.06, 2.33, 7.94], [-7.78, 0.84, 7.87], [-7.54, -0.37, 7.91], [-4.99, 5.42, 7.94], [-4.86, 3.79, 8.47], [-8.01, 3.5, 8.74], [-5.57, 3.74, 10.08], [-7.25, 4.1, 10.2], [-5.11, -1.2, 10.38], [-5.05, -0.04, 10.68], [-5.06, 1.13, 10.97], [-4.83, 2.79, 11.31], [-8.0, 3.19, 11.47], [-5.57, 3.17, 12.82], [-7.25, 2.82, 12.97], [-7.53, 1.2, 13.36], [-7.5, 0.0, 13.5], [-2.69, -1.2, 13.64], [-4.83, 4.15, 14.02], [-5.57, -3.17, 14.18], [-5.57, 3.8, 15.54], [-7.25, 4.15, 15.7], [-5.11, -1.2, 16.08], [-5.08, 0.0, 16.22], [-5.11, 1.2, 16.36], [-4.83, 2.82, 16.75], [-7.99, 3.17, 16.9], [-5.57, 3.17, 18.27], [-7.25, 2.82, 18.42], [-7.53, 1.2, 18.8], [-7.5, 0.0, 18.95], [-2.69, -1.2, 19.09], [-4.83, 4.15, 19.47], [-5.57, -3.17, 19.63], [-5.56, 3.81, 21.01], [-7.25, 4.13, 21.15], [-5.11, -1.23, 21.57], [-5.12, -0.03, 21.61], [-5.2, 1.17, 21.63], [-4.86, 2.74, 22.17], [-7.99, 3.14, 22.36], [-5.58, 2.97, 23.77], [-7.27, 2.63, 23.85], [-7.52, 0.93, 23.84], [-7.4, -0.26, 23.98], [-4.36, 5.36, 24.27], [-4.5, 3.78, 24.89], [-8.17, 3.36, 25.14], [-12.82, -4.29, 7.45], [-2.22, 2.33, 7.94], [-2.95, 0.84, 7.87], [-2.7, -0.37, 7.91], [-12.24, -1.54, 7.94], [-12.11, -3.18, 8.47], [-3.17, 3.5, 8.74], [-12.83, -3.23, 10.08], [-2.42, 4.1, 10.2], [-2.69, 5.76, 10.38], [-0.22, -0.04, 10.68], [-12.32, -5.84, 10.97], [-12.08, -4.18, 11.31], [-3.16, 3.19, 11.47], [-12.82, -3.8, 12.82], [-2.41, 2.82, 12.97], [-2.69, 1.2, 13.36], [-2.66, 0.0, 13.5], [-12.36, -1.2, 13.64], [-12.08, -2.82, 14.02], [-3.15, 3.8, 14.18], [-12.82, -3.17, 15.54], [-2.41, 4.15, 15.7], [-2.69, 5.77, 16.08], [-0.24, 0.0, 16.22], [-12.36, -5.77, 16.36], [-12.08, -4.15, 16.75], [-3.15, 3.17, 16.9], [-12.82, -3.8, 18.27], [-2.41, 2.82, 18.42], [-2.69, 1.2, 18.8], [-2.66, 0.0, 18.95], [-12.36, -1.2, 19.09], [-12.08, -2.82, 19.47], [-3.15, 3.8, 19.63], [-12.83, -3.21, 20.98], [-2.42, 4.06, 21.17], [-2.7, 5.67, 21.63], [-0.22, -0.11, 21.51], [-12.31, -5.88, 21.39], [-12.06, -4.33, 22.03], [-3.17, 3.01, 22.33], [-12.78, -4.17, 23.59], [-2.35, 2.34, 23.72], [-2.55, 0.64, 23.65], [-2.25, -0.48, 23.98], [-11.96, -1.55, 24.42], [-12.05, -3.2, 24.85], [-3.01, 2.99, 25.16], [-7.99, -4.29, 7.45], [-9.48, -4.64, 7.94], [-12.62, 0.84, 7.87], [-12.38, -0.37, 7.91], [-7.4, -1.54, 7.94], [-7.27, -3.18, 8.47], [-10.42, -3.47, 8.74], [-7.99, -3.23, 10.08], [-9.67, -2.87, 10.2], [-9.94, -1.2, 10.38], [-9.89, -0.04, 10.68], [-9.9, 1.13, 10.97], [-9.67, 2.79, 11.31], [-10.42, -3.78, 11.47], [-7.99, -3.8, 12.82], [-9.66, -4.15, 12.97], [-12.36, 1.2, 13.36], [-12.33, 0.0, 13.5], [-7.53, -1.2, 13.64], [-7.25, -2.82, 14.02], [-10.41, -3.17, 14.18], [-7.99, -3.17, 15.54], [-9.66, -2.82, 15.7], [-9.94, -1.2, 16.08], [-9.91, 0.0, 16.22], [-9.94, 1.2, 16.36], [-7.25, -4.15, 16.75], [-10.41, -3.8, 16.9], [-7.99, -3.8, 18.27], [-9.66, -4.15, 18.42], [-12.36, 1.2, 18.8], [-12.33, 0.0, 18.95], [-7.53, -1.2, 19.09], [-7.25, -2.82, 19.47], [-10.41, -3.17, 19.63], [-7.98, -3.2, 20.98], [-9.66, -2.88, 21.15], [-9.96, -1.29, 21.64], [-9.86, -0.09, 21.57], [-9.81, 1.11, 21.49], [-9.63, 2.69, 22.08], [-10.4, -3.98, 22.25], [-8.03, -4.12, 23.61], [-9.68, -4.56, 23.69], [-12.31, 0.73, 23.74], [-12.14, -0.41, 24.1], [-7.3, -1.46, 24.1], [-7.29, -3.03, 24.71], [-10.43, -3.79, 25.03], [-7.7, 0.4, 48.28], [-7.39, 2.84, 47.59], [-9.92, -0.8, 47.64], [-5.32, 3.84, 48.57], [-6.7, -3.07, 46.11], [-4.37, 3.19, 46.26], [-6.58, -0.44, 46.07], [-4.16, 0.57, 46.01], [-5.41, 3.97, 44.02], [-10.25, -0.43, 43.96], [-7.87, 3.06, 43.96], [-7.85, 0.41, 43.9], [-4.24, 0.42, 41.88], [-6.64, -0.43, 41.82], [-9.06, -3.9, 41.83], [-6.6, -2.99, 41.78], [-7.81, 0.5, 39.74], [-7.85, 3.06, 39.7], [-10.27, -0.42, 39.7], [-5.45, 3.9, 39.65], [-6.66, -3.06, 37.62], [-9.06, -3.91, 37.56], [-6.64, -0.42, 37.57], [-4.18, 0.49, 37.52], [-5.39, 3.98, 35.49], [-10.27, -0.43, 35.44], [-7.85, 3.06, 35.44], [-7.87, 0.42, 35.39], [-4.24, 0.42, 33.36], [-6.64, -0.43, 33.31], [-9.06, -3.9, 33.31], [-6.6, -2.99, 33.26], [-7.86, 0.51, 31.31], [-7.87, 3.05, 31.19], [-10.3, -0.46, 31.16], [-5.49, 3.96, 31.2], [-6.61, -3.03, 29.08], [-4.17, 3.17, 29.21], [-6.59, -0.38, 29.23], [-4.18, 0.64, 29.16], [-5.42, 4.12, 27.21], [-9.8, -0.81, 27.35], [-7.73, 3.02, 26.97], [-7.62, 0.43, 27.04], [-0.45, 0.4, 48.28], [-12.22, -4.13, 47.59], [-2.67, -0.8, 47.64], [-10.16, -3.13, 48.57], [-1.87, 3.9, 46.11], [-9.21, -3.78, 46.26], [-13.83, -0.44, 46.07], [-11.41, 0.57, 46.01], [-10.24, -3.0, 44.02], [-3.0, -0.43, 43.96], [-12.71, -3.91, 43.96], [-0.59, 0.41, 43.9], [-11.49, 0.42, 41.88], [-13.9, -0.43, 41.82], [-4.22, 3.06, 41.83], [-1.76, 3.98, 41.78], [-0.55, 0.5, 39.74], [-12.69, -3.91, 39.7], [-3.02, -0.42, 39.7], [-10.28, -3.07, 39.65], [-1.82, 3.9, 37.62], [-4.23, 3.05, 37.56], [-13.89, -0.42, 37.57], [-11.43, 0.49, 37.52], [-10.23, -2.99, 35.49], [-3.02, -0.43, 35.44], [-12.69, -3.9, 35.44], [-0.61, 0.42, 35.39], [-11.49, 0.42, 33.36], [-13.9, -0.43, 33.31], [-4.22, 3.06, 33.31], [-1.76, 3.98, 33.26], [-0.51, 0.52, 31.22], [-12.69, -3.9, 31.13], [-2.96, -0.37, 31.23], [-10.26, -3.11, 31.06], [-1.8, 3.97, 28.99], [-8.92, -4.07, 29.06], [-14.02, -0.35, 28.93], [-11.42, 0.36, 28.9], [-9.22, -3.14, 26.57], [-2.68, -0.4, 27.5], [-1.54, 3.16, 26.49], [-0.54, 0.57, 26.74]], "largest_force_eV_per_A": 0.038}, "run_times": ["structure search with the learned potential PET-MAD and D3 (235 atoms): 910 s on 16 vCPUs (AMD EPYC).", "r²SCAN+rVV10 potentials and edges of a bulk crystal in our DFT code, 2 runs (8 to 14 atoms): 5 to 8 s each on 16 vCPUs (AMD EPYC).", "HSE06 band edges of a bulk crystal in our DFT code, 2 runs (8 to 14 atoms): 16 to 24 s each on 16 vCPUs (AMD EPYC, Intel Xeon).", "r²SCAN+rVV10 relaxation of a slab in our DFT code, 3 runs (88 to 235 atoms): 114 to 1,090 s each on 16 vCPUs (Intel Xeon).", "r²SCAN+rVV10 single point of a slab in our DFT code, 3 runs (88 to 235 atoms): 48 to 477 s each on 16 vCPUs (AMD EPYC, Intel Xeon)."]}